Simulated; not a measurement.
{"formula": "La3Ge5", "space_group": "P-62c", "property": "plasma frequency and Fermi velocity", "method": {"name": "r²SCAN", "program": "The DFT code and BoltzTraP2 26.3.1", "known_error": "In our tests on 28 metals, its plasma frequencies missed the measured ones by 13% in the median and were mostly too high, most of all in the magnets Fe and FeSn, at 1.7 and 2.6 times the measured."}, "notes": ["BoltzTraP2 interpolated the bands from 60 irreducible k-points. The sums over the Fermi surface are at 300 K, without spin–orbit coupling. The plasma frequency is Drude's, unscreened. All electrons are taken to have one mean free path λ, which isn't calculated. Correlations that make electrons heavier are left out."], "values": {"plasma_frequency_eV": 2.54, "rms_fermi_velocity_1e5_m_per_s": 5.1, "resistivity_times_mean_free_path_1e-16_ohm_m2": 40.4, "lowest_plasma_frequency_eV": 1.3, "highest_plasma_frequency_eV": 2.97, "resistivity_times_mean_free_path_along_best_axis_1e-16_ohm_m2": 30.3, "resistivity_times_mean_free_path_along_worst_axis_1e-16_ohm_m2": 123}, "structure": {"cell": {"a": 7.203, "c": 8.855}, "sites": [["La", "6g", 0.3332, 0, 0], ["Ge", "2b", 0, 0, 0.25], ["Ge", "2c", "1/3", "2/3", 0.25], ["Ge", "6h", 0.3693, 0.3288, 0.25]], "relaxed_in": "r²SCAN", "starting_structure": "a guess, made by putting other elements into another crystal's structure, and relaxing or resizing it with learned potentials"}, "ground_state": {"method": "r²SCAN", "program": "dft", "energy_above_hull_meV_per_atom": 0, "magnetic_order": "none"}, "notes_on_the_results": {"notes": ["The plasma frequency is 2.97 eV in the ab plane and 1.30 along c, with a root mean square of 2.54. On their own k-mesh, these sums have 0.24 states per eV and atom at the Fermi level.", "The resistivity times λ is 30.3 × 10⁻¹⁶ Ω m² in the ab plane and 123 along c, with a harmonic mean of 40.4."]}, "run_times": {"this_property": ["r²SCAN single point with band energies, 3 runs (16 atoms, 180 k-points): from 13 s (bands at 32 k-points) to 92 s (bands at 320 k-points) on 16 vCPUs, summing to 2.3 min.", "BoltzTraP2, band interpolation and Boltzmann transport, 2 runs (16 atoms, 6 bands): 2 s (60 irreducible k-points) and 3 s (32 irreducible k-points) on 4 vCPUs (AMD EPYC).", "Together these used 37 vCPU-minutes."]}}